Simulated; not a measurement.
{"formula": "Gd2AgAl3", "space_group": "R-3m", "property": "orbital make-up of the electronic states", "method": {"name": "r²SCAN, with Löwdin's projections of the states", "program": "our DFT code", "known_error": "In our tests on 61 crystals, our DFT code and VASP agreed within 0.05 eV on a centre and 1 point on a share nine times in ten, but another choice of orbitals often changes a share by 10 to 60% of itself, and typically moves a centre by 0.1 eV, or by 0.3 for an early metal's d and 0.7 for a metal's p."}, "notes": ["Our DFT code projects the states on free atoms' orbitals, made orthogonal by Löwdin's method, and our own script averages over energy, so counts and shares are approximate.", "A shell's centre is the mean energy of the middle 80% of its filled states, over all its element's atoms, and its marks are the means around their 10% and 90% points. Its count includes its share of the bonds, so a formally empty shell has one too.", "r²SCAN puts Gd's filled 4f states about 3 eV too high, and its empty ones too low.", "Energies are from the Fermi level, and states are counted down to −12 eV, or −17 for Gd 5d and Al 3p. A shell may have gaps between its marks, so its centre is a mean and needn't be a level. Weight in a distant band can pull a mark far out, and the centre too.", "Densities of states are of both spins, and are converged to about 5%, except beside narrow peaks and in dips. Those at the Fermi level are averaged over about 0.1 eV, so beside a steep edge they take in its tail.", "The rest of the states lies in shells that aren't named, such as most elements' outer s, or in no orbital, as between the atoms. Most metals' empty p shells aren't projected on, so their neighbours' counts and shares take in part of that weight.", "The d shell of Gd is wide enough to take in part of the neighbours' states, so its weight in the filled states and at the Fermi level can be too high.", "These states are calculated without spin–orbit coupling, which would split Gd 4f.", "The remaining notes are on the crystal's structure and ground state.", "r²SCAN can choose the wrong magnetic order in a metal."], "values": {"filled_shells": {"Gd 5d": {"electrons_per_atom": 2.3, "centre_eV": -1.95, "lower_mark_eV": -5.7, "upper_mark_eV": -0.3}, "Gd 4f": {"electrons_per_atom": 7.0, "centre_eV": -5.33, "lower_mark_eV": -5.4, "upper_mark_eV": -5.2}, "Ag 4d": {"electrons_per_atom": 9.7, "centre_eV": -5.56, "lower_mark_eV": -6.2, "upper_mark_eV": -4.6}, "Al 3p": {"electrons_per_atom": 2.3, "centre_eV": -2.92, "lower_mark_eV": -6.7, "upper_mark_eV": -0.7}}, "states_at_the_fermi_level_per_eV_per_atom": 0.49, "mean_states_per_eV_per_atom_in_ranges_from_the_fermi_level": {"−1.5 to 0 eV": 0.54, "−0.3 to 0 eV": 0.44, "0 to 0.3 eV": 0.44, "0 to 1.5 eV": 0.58}, "shares_at_the_fermi_level_percent": {"Gd 5d": 54, "Al 3p": 25, "Gd 4f": 2, "Ag 4d": 2, "the rest": 16}, "states_at_the_fermi_level_per_eV_per_atom_of_its_element": {"Gd 5d": 0.81, "Gd 4f": 0.036, "Ag 4d": 0.069, "Al 3p": 0.25}}, "structure": {"cell": {"a": 5.622, "c": 13.505}, "sites": [["Gd", "6c", 0, 0, 0.3774], ["Ag", "3a", 0, 0, 0], ["Al", "9d", 0.5, 0, 0.5]], "relaxed_in": "r²SCAN", "starting_structure": "a guess, made by putting other elements into another crystal's structure, and relaxing or resizing it with learned potentials"}, "ground_state": {"method": "r²SCAN", "program": "our DFT code", "energy_above_hull_meV_per_atom": 0, "magnetic_order": "antiferromagnetic"}, "notes_on_the_results": {"notes": ["Within 1.5 eV of the Fermi level the density of states, per eV and atom and averaged over about 0.1 eV, is highest (1.41) at the upper end of that range. Within 1.5 eV of the Fermi level it is lowest (0.23) at +1.00 eV."]}, "run_times": {"this_property": ["Our DFT code, r²SCAN single point with density of states (12 atoms, 8×8×8 k-mesh, 14×14×14 k-mesh for the density of states, spin-polarised): 1.9 min on 16 vCPUs (Intel Xeon)."]}}